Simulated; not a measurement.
{"series": "Local modes of N_S–W_Mo in bulk 2H-MoS₂, by charge", "what_changes": "the charge", "about": "These values are gathered from the members' own records, and the series may have further members that aren't given here. A pair of members is compared in the methods that have both. The methods disagree on it if two put it in opposite orders, each by more than any stated margin, and it's otherwise too close to tell if one is within that margin. Signs are counted likewise. A percentage is null where the mean size is within the margin. Agreement between methods doesn't show that they're right.", "quantities": [{"quantity": "the harmonic wavenumber of the highest local vibrational mode of the defect's light atoms and their neighbours, in cm⁻¹", "methods_and_checks": ["Plane-wave PAW DFT in VASP, by finite displacements, in cells of 64 to 224 sites. Each method relaxes the defect itself, on one fixed lattice. A mode counts as local only outside the host's phonon bands, so a defect with none may still vibrate faster than one whose mode lies in a gap between them. Another method's value is for the mode that is highest in r²SCAN, though it may not be that method's own highest. It's r²SCAN's value times their ratio, which may be from a smaller cell or fewer k-points. A small v is a vacancy. For modes of heavier atoms, r²SCAN passed a check against 45 measured lines in semiconductors, with none in an oxide. It found no mode for one. Its harmonic values of the rest were 2.0% off on average and 9% at worst, and its changes between defects in one host were 8% off, with the right sign in 269 of the 270 that were over 3%. HSE06 was about 2% off, and PBEsol and RPBE 3 to 4% too low."], "members": [{"member": "-1", "note": "In r²SCAN it lies 26% above the host's phonon bands. The light atom with the largest share is N (91%), which is nearest to W at 2.00 Å and Mo at 2.03 Å.", "r²SCAN": 601.0, "HSE06": 609.0, "PBEsol": 590.0, "RPBE": 581.0}, {"member": "0", "note": "In r²SCAN it lies 28% above the host's phonon bands. The light atom with the largest share is N (91%), which is nearest to W at 1.99 Å and Mo at 2.02 Å.", "r²SCAN": 611.0, "HSE06": 622.0, "PBEsol": 599.0, "RPBE": 591.0}], "agreement": {"margin": 10.0, "all methods": {"on_each_member's_sign": {"agree": 2, "disagree": 0}, "on_each_pair's_order": {"agree": 0, "disagree": 0, "too_close_to_tell": 1}}, "HSE06 against r²SCAN": {"on_each_member's_sign": {"agree": 2, "disagree": 0}, "on_each_pair's_order": {"agree": 0, "disagree": 0, "too_close_to_tell": 1}, "mean_difference": 9.5, "mean_absolute_difference_as_percent_of_the_mean_size": 1.6, "mean_absolute_difference_in_changes_between_members_as_percent_of_their_mean_size": null}, "PBEsol against r²SCAN": {"on_each_member's_sign": {"agree": 2, "disagree": 0}, "on_each_pair's_order": {"agree": 0, "disagree": 0, "too_close_to_tell": 1}, "mean_difference": -11.5, "mean_absolute_difference_as_percent_of_the_mean_size": 1.9, "mean_absolute_difference_in_changes_between_members_as_percent_of_their_mean_size": null}, "RPBE against r²SCAN": {"on_each_member's_sign": {"agree": 2, "disagree": 0}, "on_each_pair's_order": {"agree": 0, "disagree": 0, "too_close_to_tell": 1}, "mean_difference": -20.0, "mean_absolute_difference_as_percent_of_the_mean_size": 3.3, "mean_absolute_difference_in_changes_between_members_as_percent_of_their_mean_size": null}}}]}